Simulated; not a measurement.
{"formula": "AgSc(SeO3)2", "space_group": "Pnma", "property": "effective masses", "method": {"name": "r²SCAN without spin–orbit coupling or phonons, as the bare bands' conductivity masses, averaged over each edge's carriers at 300 K", "program": "The DFT code and BoltzTraP2 26.3.1", "known_error": "We have no test on bands as narrow as its holes', whose masses depend strongly on the functional, and whose real carriers often hop as small polarons, while in our tests the electrons' masses of 12 semiconductors were 8% off HSE06's."}, "notes": ["A carrier's mass is the harmonic mean over directions.", "The distance to the next band is the least at one k-point, among the states within 0.1 eV of the edge.", "Values are capped at 50 mₑ. A heavier mass is only rough, and the interpolation's noise can make it far too light.", "Coordinates of k are in the reciprocal axes of the conventional cell.", "The remaining notes are on the crystal's structure and ground state.", "r²SCAN puts Cu's and Ag's filled d levels too high, so such a compound's gap is typically 0.8 to 1.5 eV too narrow, and can close."], "structure": {"cell": {"a": 12.831, "b": 5.506, "c": 8.124}, "sites": [["Ag", "4c", 0.1179, 0.25, 0.0121], ["Sc", "4c", 0.4006, 0.25, 0.2021], ["Se", "4c", 0.2073, 0.25, 0.4946], ["Se", "4c", 0.4292, 0.25, 0.7821], ["O", "4c", 0.3348, 0.25, 0.4384], ["O", "4c", 0.4753, 0.25, 0.977], ["O", "8d", 0.0029, 0.5143, 0.1971], ["O", "8d", 0.2102, 0.0074, 0.6244]], "relaxed_in": "r²SCAN", "starting_structure": "a guess, made by putting other elements into another crystal's structure, and relaxing or resizing it with learned potentials"}, "values": {"electron_mass_mₑ": 2.3, "electron_masses_by_direction_mₑ": {"along b": 1.3, "along c": 2.4, "along a": 9.7}, "electron_density_of_states_mass_mₑ": 5.2, "effective_density_of_conduction_states_at_300_K_per_cm3": 3e+20, "conduction_bottom_at": "near k = (0.05, 0.13, 0.42)", "distance_to_the_next_conduction_band_eV": 0.0, "hole_mass_mₑ": 5.6, "hole_masses_by_direction_mₑ": {"along b": 1.9, "along a": "over 50", "along c": "over 50"}, "hole_density_of_states_mass_mₑ": 11, "effective_density_of_valence_states_at_300_K_per_cm3": 8.6e+20, "valence_top_at": "Γ", "distance_to_the_next_valence_band_eV": 0.0}, "ground_state": {"method": "r²SCAN", "program": "dft", "energy_above_hull_meV_per_atom": 0, "magnetic_order": "none"}, "notes_on_the_results": {"notes": ["Holes, whose edge lies at Γ: 1.92 mₑ along b, over 150 along a and over 150 along c, with a harmonic mean of 5.63. Their density-of-states mass, with all bands and valleys, is 10.6 mₑ. At the edge's own wavevector, the next band lies 0.01 eV lower. Among the states within 0.1 eV of the edge, that vertical distance falls to zero."]}, "run_times": {"this_property": ["r²SCAN single point with band energies, 5 runs (40 atoms, 16 k-points): from 16 s (bands at 28 k-points) to 1.8 min (bands at 320 k-points) on 16 vCPUs (AMD EPYC), summing to 6.8 min.", "r²SCAN single point with band energies (40 atoms, 16 k-points, bands at 1 k-point): 21 s on 4 vCPUs (AMD EPYC).", "BoltzTraP2, band interpolation and Boltzmann transport (40 atoms, 22 bands, 405 irreducible k-points): 7 s on 4 vCPUs (AMD EPYC).", "Together these used 1.8 vCPU-hours."]}}